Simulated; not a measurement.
{"formula": "Ba4Pd5As5", "space_group": "Cmcm", "property": "Bader charges", "method": {"name": "r²SCAN, with Bader's analysis of the density", "program": "our DFT code", "known_error": "In our tests on over 100 crystals, our DFT code's and VASP's mean charges of an element differed by 0.01 e in the median, and by about 0.3 e at most, in perchlorates, where our DFT code's match a calculation with all the electrons."}, "notes": ["Sites are numbered by element in the order of the structure's list, and are given only where an element's atoms differ by 0.05 e or more.", "A Bader charge is not an oxidation state: in a salt it's usually smaller, and in an alloy it also counts how the atoms share the space.", "Our own script averages the atoms' charges, and gives any maximum of the density on a bond between two like atoms of a non-metal or metalloid to those atoms.", "Electrons between the atoms, as in an electride, count as an atom's unless the density has a maximum there."], "values": {"mean_charges_e": {"Ba": 1.32, "Pd": -0.42, "As": -0.63}, "charges_of_unlike_sites_e": {"Pd1": -0.26, "Pd2": -0.54, "Pd3": -0.26, "Pd4": -0.53, "Pd5": -0.54, "As1": -0.41, "As2": -0.74, "As3": -0.71, "As4": -0.84, "As5": -0.44}, "mean_basin_volumes_Å3": {"Ba": 25.7, "Pd": 22.7, "As": 24.3}}, "structure": {"cell": {"a": 4.413, "b": 33.234, "c": 9.22}, "sites": [["Ba", "8f", 0, 0.1932, 0.0021], ["Ba", "8f", 0, 0.4219, 0.5009], ["Pd", "4a", 0, 0, 0], ["Pd", "4c", 0, 0.1181, 0.25], ["Pd", "4c", 0, 0.5001, 0.25], ["Pd", "4c", 0, 0.7316, 0.25], ["Pd", "4c", 0, 0.8818, 0.25], ["As", "4c", 0, 0.0414, 0.25], ["As", "4c", 0, 0.2691, 0.25], ["As", "4c", 0, 0.3464, 0.25], ["As", "4c", 0, 0.6547, 0.25], ["As", "4c", 0, 0.9582, 0.25]], "relaxed_in": "r²SCAN", "starting_structure": "a guess, made by putting other elements into another crystal's structure, and relaxing or resizing it with learned potentials"}, "ground_state": {"method": "r²SCAN", "program": "our DFT code", "energy_above_hull_meV_per_atom": 0, "magnetic_order": "none"}, "run_times": {"this_property": ["Our DFT code, r²SCAN single point with Bader charges (28 atoms, 144 k-points): 30 s on 16 vCPUs (AMD EPYC)."]}}